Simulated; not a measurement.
{"series": "Adsorption of Ta(NtBu)(NEt2)3 on H-ended Si", "what_changes": "the face", "about": "These values are gathered from the members' own records, and the series may have further members that aren't given here. A pair of members is compared in the methods that have both. The methods disagree on it if two put it in opposite orders, each by more than any stated margin, and it's otherwise too close to tell if one is within that margin. Signs are counted likewise. A percentage is null where the mean size is within the margin. Agreement between methods doesn't show that they're right.", "quantities": [{"quantity": "adsorption energy, in eV", "methods_and_checks": ["Plane-wave PAW DFT, with one adsorbate in a periodic slab's cell. A learned potential proposed the poses, r²SCAN+rVV10 relaxed the best, and the other functionals took its lowest structure, which they relaxed again on metals and left as it was elsewhere, so another form may be lower in them. Each value is for the lowest structure found in which the adsorbate stays whole, counted from the clean slab and the free adsorbate, and is negative for binding. A member that reacted in every start, or in effect in its lowest structure, is missing. Reactions weren't searched for and no barrier was calculated, so a member with no remark on a lower product may be only metastable too. Members can also differ in their cell, as each one's coverage shows, and unlike surfaces in their slab's thickness and in how fully they're ended."], "members": [{"member": "Si(100)-(2×1), with one H on each dimer atom", "note": "0.4 per nm²; no bond to the surface; its class is unchecked against measurements", "r²SCAN+rVV10": -0.74, "rev-vdW-DF2": -0.72, "RPBE-D3": -0.69, "HSE06-D3": -0.93, "ωB97M-V": -0.95}, {"member": "Si(110), with one H on each top Si atom", "note": "0.6 per nm²; no bond to the surface; its class is unchecked against measurements", "r²SCAN+rVV10": -0.8, "rev-vdW-DF2": -0.8, "RPBE-D3": -0.77, "HSE06-D3": -0.96, "ωB97M-V": -0.99}, {"member": "Si(111), with one H on each top Si atom", "note": "0.7 per nm²; no bond to the surface; its class is unchecked against measurements", "r²SCAN+rVV10": -0.72, "rev-vdW-DF2": -0.75, "RPBE-D3": -0.73, "HSE06-D3": -0.95, "ωB97M-V": -0.92}], "agreement": {"margin": 0.05, "all methods": {"on_each_member's_sign": {"agree": 3, "disagree": 0}, "on_each_pair's_order": {"agree": 0, "disagree": 0, "too_close_to_tell": 3}}, "rev-vdW-DF2 against r²SCAN+rVV10": {"on_each_member's_sign": {"agree": 3, "disagree": 0}, "on_each_pair's_order": {"agree": 1, "disagree": 0, "too_close_to_tell": 2}, "mean_difference": -0.00333, "mean_absolute_difference_as_percent_of_the_mean_size": 2.2, "mean_absolute_difference_in_changes_between_members_as_percent_of_their_mean_size": 62.5}, "RPBE-D3 against r²SCAN+rVV10": {"on_each_member's_sign": {"agree": 3, "disagree": 0}, "on_each_pair's_order": {"agree": 1, "disagree": 0, "too_close_to_tell": 2}, "mean_difference": 0.0233, "mean_absolute_difference_as_percent_of_the_mean_size": 4.0, "mean_absolute_difference_in_changes_between_members_as_percent_of_their_mean_size": 75.0}, "HSE06-D3 against r²SCAN+rVV10": {"on_each_member's_sign": {"agree": 3, "disagree": 0}, "on_each_pair's_order": {"agree": 0, "disagree": 0, "too_close_to_tell": 3}, "mean_difference": -0.193, "mean_absolute_difference_as_percent_of_the_mean_size": 25.7, "mean_absolute_difference_in_changes_between_members_as_percent_of_their_mean_size": 87.5}, "ωB97M-V against r²SCAN+rVV10": {"on_each_member's_sign": {"agree": 3, "disagree": 0}, "on_each_pair's_order": {"agree": 1, "disagree": 0, "too_close_to_tell": 2}, "mean_difference": -0.2, "mean_absolute_difference_as_percent_of_the_mean_size": 26.5, "mean_absolute_difference_in_changes_between_members_as_percent_of_their_mean_size": 25.0}}}]}